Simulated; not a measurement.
{"series": "Adsorption of single atoms on bare C54-TiSi₂(001), beyond DFT", "what_changes": "the element", "about": "These values are gathered from the members' own records, and the series may have further members that aren't given here. A pair of members is compared in the methods that have both. The methods disagree on it if two put it in opposite orders, each by more than any stated margin, and it's otherwise too close to tell if one is within that margin. Signs are counted likewise. A percentage is null where the mean size is within the margin. Agreement between methods doesn't show that they're right.", "quantities": [{"quantity": "adsorption energy, in eV", "methods_and_checks": ["Plane-wave PAW DFT, with one adsorbate in a periodic slab's cell. A learned potential proposed the poses, r²SCAN+rVV10 relaxed the best, and the other functionals took its lowest structure, which they relaxed again on metals and left as it was elsewhere, so another form may be lower in them. Each value is for the lowest structure found in which the adsorbate stays whole, counted from the clean slab and the free adsorbate, and is negative for binding. A member that reacted in every start, or in effect in its lowest structure, is missing. Reactions weren't searched for and no barrier was calculated, so a member with no remark on a lower product may be only metastable too. Members can also differ in their cell, as each one's coverage shows, and unlike surfaces in their slab's thickness and in how fully they're ended. The methods beyond DFT are single points on r²SCAN+rVV10's structures. The RPA takes the whole slab and PBEsol's orbitals, and rSE adds renormalised single excitations. A CCSD(T)-corrected value is RPA+rSE's on the slab, or failing that r²SCAN+rVV10's, plus CCSD(T)'s difference from it on a capped cluster."], "members": [{"member": "H", "note": "0.6 per nm²; H bonded to the surface's Ti at 1.99 Å; counted from a metastable form of the clean slab; in r²SCAN+rVV10 its class is unchecked against measurements; in RPA its class is unchecked against measurements", "RPA": -2.49, "r²SCAN+rVV10": -2.59, "rev-vdW-DF2": -2.65, "optB88-vdW": -2.63, "RPBE": -2.38}, {"member": "N", "note": "0.6 per nm²; N bonded to the surface's Si at 1.75 Å; counted from a metastable form of the clean slab; in r²SCAN+rVV10 its class is unchecked against measurements; its own record has a doubt; in RPA its class is unchecked against measurements", "RPA": -6.38, "r²SCAN+rVV10": -6.68, "rev-vdW-DF2": -6.87, "optB88-vdW": -6.85, "RPBE": -6.35}, {"member": "O", "note": "0.6 per nm²; O bonded to the surface's Ti at 1.88 Å; counted from a metastable form of the clean slab; in r²SCAN+rVV10 its class is unchecked against measurements; in RPA its class is unchecked against measurements", "RPA": -6.3, "r²SCAN+rVV10": -6.91, "rev-vdW-DF2": -7.12, "optB88-vdW": -7.21, "RPBE": -6.51}, {"member": "F", "note": "0.6 per nm²; F bonded to the surface's Ti at 1.80 Å; counted from a metastable form of the clean slab; in r²SCAN+rVV10 its class is unchecked against measurements; in RPA its class is unchecked against measurements", "RPA": -4.95, "r²SCAN+rVV10": -5.69, "rev-vdW-DF2": -5.82, "optB88-vdW": -5.81, "RPBE": -5.4}, {"member": "Cl", "note": "0.6 per nm²; Cl bonded to the surface's Ti at 2.47 Å, with 3 Si–Ti and 1 Si–Si bonds of the slab opened; counted from another form of the clean slab, 0.41 eV below its first in r²SCAN+rVV10; counted from a metastable form of the clean slab; in r²SCAN+rVV10 its class is unchecked against measurements; its own record has a doubt; in RPA its class is unchecked against measurements", "RPA": -3.83, "r²SCAN+rVV10": -4.22, "rev-vdW-DF2": -4.25, "optB88-vdW": -4.27, "RPBE": -3.74}], "agreement": {"margin": 0.05, "all methods": {"on_each_member's_sign": {"agree": 5, "disagree": 0}, "on_each_pair's_order": {"agree": 9, "disagree": 1}}, "r²SCAN+rVV10 against RPA": {"on_each_member's_sign": {"agree": 5, "disagree": 0}, "on_each_pair's_order": {"agree": 9, "disagree": 1}, "mean_difference": -0.428, "mean_absolute_difference_as_percent_of_the_mean_size": 8.9, "mean_absolute_difference_in_changes_between_members_as_percent_of_their_mean_size": 15.5}, "rev-vdW-DF2 against RPA": {"on_each_member's_sign": {"agree": 5, "disagree": 0}, "on_each_pair's_order": {"agree": 9, "disagree": 1}, "mean_difference": -0.552, "mean_absolute_difference_as_percent_of_the_mean_size": 11.5, "mean_absolute_difference_in_changes_between_members_as_percent_of_their_mean_size": 17.8}, "optB88-vdW against RPA": {"on_each_member's_sign": {"agree": 5, "disagree": 0}, "on_each_pair's_order": {"agree": 9, "disagree": 1}, "mean_difference": -0.564, "mean_absolute_difference_as_percent_of_the_mean_size": 11.8, "mean_absolute_difference_in_changes_between_members_as_percent_of_their_mean_size": 19.1}, "RPBE against RPA": {"on_each_member's_sign": {"agree": 5, "disagree": 0}, "on_each_pair's_order": {"agree": 9, "disagree": 1}, "mean_difference": -0.086, "mean_absolute_difference_as_percent_of_the_mean_size": 3.7, "mean_absolute_difference_in_changes_between_members_as_percent_of_their_mean_size": 13.9}}}]}